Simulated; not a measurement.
{"series": "Adsorption of the compounds MCl4 on Si₀.₅Ge₀.₅(100)-(2×1), with one H on each dimer atom, beyond DFT", "what_changes": "the central atom M", "about": "These values are gathered from the members' own records, and the series may have further members that aren't given here. A pair of members is compared in the methods that have both. The methods disagree on it if two put it in opposite orders, each by more than any stated margin, and it's otherwise too close to tell if one is within that margin. Signs are counted likewise. A percentage is null where the mean size is within the margin. Agreement between methods doesn't show that they're right.", "quantities": [{"quantity": "adsorption energy, in eV", "methods_and_checks": ["Plane-wave PAW DFT, with one adsorbate in a periodic slab's cell. A learned potential proposed the poses, r²SCAN+rVV10 relaxed the best, and the other functionals took its lowest structure, which they relaxed again on metals and left as it was elsewhere, so another form may be lower in them. Each value is for the lowest structure found in which the adsorbate stays whole, counted from the clean slab and the free adsorbate, and is negative for binding. A member that reacted in every start, or in effect in its lowest structure, is missing. Reactions weren't searched for and no barrier was calculated, so a member with no remark on a lower product may be only metastable too. Members can also differ in their cell, as each one's coverage shows, and unlike surfaces in their slab's thickness and in how fully they're ended. The methods beyond DFT are single points on r²SCAN+rVV10's structures. The RPA takes the whole slab and PBEsol's orbitals, and rSE adds renormalised single excitations. A CCSD(T)-corrected value is RPA+rSE's on the slab, or failing that r²SCAN+rVV10's, plus CCSD(T)'s difference from it on a capped cluster."], "members": [{"member": "SiCl4", "note": "0.8 per nm²; no bond to the surface; in r²SCAN+rVV10 its class is unchecked against measurements; in RPA+rSE its class is unchecked against measurements", "RPA+rSE": -0.35, "RPA": -0.28, "r²SCAN+rVV10": -0.32, "rev-vdW-DF2": -0.3, "RPBE-D3": -0.31, "HSE06-D3": -0.49, "ωB97M-V": -0.43}, {"member": "TiCl4", "note": "0.8 per nm²; no bond to the surface; in r²SCAN+rVV10 its class is unchecked against measurements; in RPA+rSE its class is unchecked against measurements", "RPA+rSE": -0.54, "RPA": -0.34, "r²SCAN+rVV10": -0.4, "rev-vdW-DF2": -0.35, "RPBE-D3": -0.45, "HSE06-D3": -0.61, "ωB97M-V": -0.5}, {"member": "ZrCl4", "note": "0.8 per nm²; Zr bonded to the surface's H at 2.35 Å; in r²SCAN+rVV10 its class is unchecked against measurements; in RPA+rSE its class is unchecked against measurements", "RPA+rSE": -0.63, "RPA": -0.46, "r²SCAN+rVV10": -0.52, "rev-vdW-DF2": -0.46, "RPBE-D3": -0.5, "HSE06-D3": -0.77, "ωB97M-V": -0.65}, {"member": "HfCl4", "note": "0.8 per nm²; Hf bonded to the surface's H at 2.31 Å; in r²SCAN+rVV10 its class is unchecked against measurements; in RPA+rSE its class is unchecked against measurements", "RPA+rSE": -0.61, "RPA": -0.45, "r²SCAN+rVV10": -0.51, "rev-vdW-DF2": -0.45, "RPBE-D3": -0.48, "HSE06-D3": -0.75, "ωB97M-V": -0.63}], "agreement": {"margin": 0.05, "all methods": {"on_each_member's_sign": {"agree": 4, "disagree": 0}, "on_each_pair's_order": {"agree": 2, "disagree": 0, "too_close_to_tell": 4}}, "RPA against RPA+rSE": {"on_each_member's_sign": {"agree": 4, "disagree": 0}, "on_each_pair's_order": {"agree": 5, "disagree": 0, "too_close_to_tell": 1}, "mean_difference": 0.15, "mean_absolute_difference_as_percent_of_the_mean_size": 28.2, "mean_absolute_difference_in_changes_between_members_as_percent_of_their_mean_size": 44.0}, "r²SCAN+rVV10 against RPA+rSE": {"on_each_member's_sign": {"agree": 4, "disagree": 0}, "on_each_pair's_order": {"agree": 5, "disagree": 0, "too_close_to_tell": 1}, "mean_difference": 0.095, "mean_absolute_difference_as_percent_of_the_mean_size": 17.8, "mean_absolute_difference_in_changes_between_members_as_percent_of_their_mean_size": 37.4}, "rev-vdW-DF2 against RPA+rSE": {"on_each_member's_sign": {"agree": 4, "disagree": 0}, "on_each_pair's_order": {"agree": 4, "disagree": 0, "too_close_to_tell": 2}, "mean_difference": 0.143, "mean_absolute_difference_as_percent_of_the_mean_size": 26.8, "mean_absolute_difference_in_changes_between_members_as_percent_of_their_mean_size": 47.3}, "RPBE-D3 against RPA+rSE": {"on_each_member's_sign": {"agree": 4, "disagree": 0}, "on_each_pair's_order": {"agree": 3, "disagree": 0, "too_close_to_tell": 3}, "mean_difference": 0.0975, "mean_absolute_difference_as_percent_of_the_mean_size": 18.3, "mean_absolute_difference_in_changes_between_members_as_percent_of_their_mean_size": 34.1}, "HSE06-D3 against RPA+rSE": {"on_each_member's_sign": {"agree": 4, "disagree": 0}, "on_each_pair's_order": {"agree": 5, "disagree": 0, "too_close_to_tell": 1}, "mean_difference": -0.122, "mean_absolute_difference_as_percent_of_the_mean_size": 23.0, "mean_absolute_difference_in_changes_between_members_as_percent_of_their_mean_size": 23.1}, "ωB97M-V against RPA+rSE": {"on_each_member's_sign": {"agree": 4, "disagree": 0}, "on_each_pair's_order": {"agree": 5, "disagree": 0, "too_close_to_tell": 1}, "mean_difference": -0.02, "mean_absolute_difference_as_percent_of_the_mean_size": 7.5, "mean_absolute_difference_in_changes_between_members_as_percent_of_their_mean_size": 39.6}}}]}